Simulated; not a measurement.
{"series": "Wet etching by H₂O₂ with HCl, as an oxidant, with 3 further water molecules: Si–H, with H or F on the centre", "what_changes": "the number of F groups on the centre", "about": "These values are gathered from the members' own records, and the series may have further members that aren't given here. A pair of members is compared in the methods that have both. The methods disagree on it if two put it in opposite orders, each by more than any stated margin, and it's otherwise too close to tell if one is within that margin. Signs are counted likewise. A percentage is null where the mean size is within the margin. Agreement between methods doesn't show that they're right.", "quantities": [{"quantity": "the free-energy barrier at 25 °C, in kJ/mol, as the largest rise from the separate reactants, their complex or an intermediate", "methods_and_checks": ["Each cluster is a free molecule, whose name gives the bond that breaks after a dash, or as atoms 1 and 2 of its SMILES, and one step's rate isn't a film's etch rate. The functionals' values are def2-TZVPD single points by PySCF 2.15.1, in SMD water unless another continuum is named, on B3LYP-D4's structures, which a learned potential proposed, and with B3LYP-D4's vibrations. Any CCSD(T) is Psi4 1.11's DLPNO, with MP2's correction to the basis limit and ωB97M-V's solvation. The separate reactants are the cluster alone, and the etchant with its waters, each at 1 mol/L but for water, which is pure. Every method's barrier is along the path whose top is the lowest found by ωB97M-V, though it may start from a minimum beside that path, and every method's highest free energy is on that same path, which needn't be the lowest by the other methods. These calculations missed their check against measurements. ωB97M-V's barriers are 13 kJ/mol (17%) off on average for molecules in water, and order 49 of 53 clearly different pairs rightly, but its differences are about as far off as the measured ones are large. Against films' etch rates it's 27 kJ/mol (30%) off for Si, Ge and their compounds, and 44 (54%) too low for metals' oxides. It orders only 24 of 35 clear pairs of films rightly, and wrongly makes nitride faster than silica in dilute HF, and Ge slower than Si in H₂O₂.", "In our oxidations by peroxides, ωB97M-V is on average 14 kJ/mol (about 12% of the barrier) above CCSD(T) at 100 highest saddles whose O–O is over 1.7 Å, by up to 49, but on average level with it at 292 shorter ones. So a barrier with a long O–O is probably too high, and its choice between two mechanisms with unlike O–O lengths is unreliable.", "The products' complex is the lowest oxidised form that was found, which may lie further steps beyond the last saddle.", "The etchant's parts start together, and the cost of bringing them together from a dilute bath is left out."], "members": [{"member": "SiH₃–H", "note": "Oxidation in one step. Its zero leaves out the coming together of Cl⁻, H₃O⁺ and H₂O₂ from a dilute bath, whose free energy is +42 kJ/mol by ωB97M-V at 1 mol/L, from three waters round each. Its record lists a doubt.", "ωB97M-V": 147.7, "PBE0-D3(BJ)": 134.9, "LC-ωPBE-D3(BJ)": 166.2, "CCSD(T)": 145.8, "ωB97M-V in C-PCM": 151.6}, {"member": "SiF₃–H", "note": "Oxidation in several steps. Its zero leaves out the coming together of Cl⁻, H₃O⁺ and H₂O₂ from a dilute bath, whose free energy is +42 kJ/mol by ωB97M-V at 1 mol/L, from three waters round each.", "ωB97M-V": 96.0, "PBE0-D3(BJ)": 79.1, "r²SCAN-D4": 44.8, "LC-ωPBE-D3(BJ)": 111.5, "CCSD(T)": 93.2, "ωB97M-V in C-PCM": 107.3}]}, {"quantity": "the path's highest free energy above the separate reactants at 25 °C, in kJ/mol", "methods_and_checks": ["Each cluster is a free molecule, whose name gives the bond that breaks after a dash, or as atoms 1 and 2 of its SMILES, and one step's rate isn't a film's etch rate. The functionals' values are def2-TZVPD single points by PySCF 2.15.1, in SMD water unless another continuum is named, on B3LYP-D4's structures, which a learned potential proposed, and with B3LYP-D4's vibrations. Any CCSD(T) is Psi4 1.11's DLPNO, with MP2's correction to the basis limit and ωB97M-V's solvation. The separate reactants are the cluster alone, and the etchant with its waters, each at 1 mol/L but for water, which is pure. Every method's barrier is along the path whose top is the lowest found by ωB97M-V, though it may start from a minimum beside that path, and every method's highest free energy is on that same path, which needn't be the lowest by the other methods. These calculations missed their check against measurements. ωB97M-V's barriers are 13 kJ/mol (17%) off on average for molecules in water, and order 49 of 53 clearly different pairs rightly, but its differences are about as far off as the measured ones are large. Against films' etch rates it's 27 kJ/mol (30%) off for Si, Ge and their compounds, and 44 (54%) too low for metals' oxides. It orders only 24 of 35 clear pairs of films rightly, and wrongly makes nitride faster than silica in dilute HF, and Ge slower than Si in H₂O₂.", "In our oxidations by peroxides, ωB97M-V is on average 14 kJ/mol (about 12% of the barrier) above CCSD(T) at 100 highest saddles whose O–O is over 1.7 Å, by up to 49, but on average level with it at 292 shorter ones. So a barrier with a long O–O is probably too high, and its choice between two mechanisms with unlike O–O lengths is unreliable.", "The products' complex is the lowest oxidised form that was found, which may lie further steps beyond the last saddle.", "The etchant's parts start together, and the cost of bringing them together from a dilute bath is left out."], "members": [{"member": "SiH₃–H", "ωB97M-V": 147.7, "PBE0-D3(BJ)": 134.9, "LC-ωPBE-D3(BJ)": 166.2, "CCSD(T)": 145.8, "ωB97M-V in C-PCM": 151.6}, {"member": "SiF₃–H", "ωB97M-V": 96.0, "PBE0-D3(BJ)": 79.1, "r²SCAN-D4": 44.8, "LC-ωPBE-D3(BJ)": 111.5, "CCSD(T)": 93.2, "ωB97M-V in C-PCM": 107.3}]}]}